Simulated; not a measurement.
{"property": "how strain changes a point defect's energies", "host": "wurtzite ZnO", "formula": "ZnO", "defect": "an interstitial Li", "symbol": "Li_i", "method": "Plane-wave PAW DFT, in a supercell of 140 sites with one k-point away from Γ, Gaussian smearing of 0.01 eV and no symmetry, at 0 K and without vibrations, dispersion or spin–orbit coupling. Each charge starts from its own lowest site, structure and spin, which a search of many sites, rebonded shapes and random moves had found in r²SCAN and HSE06, without strain and with an older build. HSE06 relaxed the atoms to 0.005 eV/Å without strain, and to 0.01 at each strain of the series. DD-r²SCAN and r²SCAN each moved the atoms again, without strain. Each method has its own lattice and elastic constants, and its cutoff's middle is 510 eV in HSE06, 570 eV in DD-r²SCAN and 570 eV in r²SCAN. DD-r²SCAN is a dielectric-dependent global hybrid on r²SCAN, whose 23.1% of exact exchange is the inverse of r²SCAN's optical permittivity. Each relaxed cell was searched for lower electronic states. A strained one starts from the unstrained structure and magnetic order, so another form may come lower under strain. Dipoles come from the stress less the perfect supercell's, averaged over the defect's own symmetry. Charged formation energies have Kumagai and Oba's correction, with r²SCAN's static permittivity and its slope in the strain. Their dipoles take the band edge's own slope, in place of the program's estimated offset.", "known_error": "Against measurements, and as a share of their mean size, HSE06 missed the volumes of 12 dopants in Si, Ge, GaAs and diamond by 20% on average, the pressure shifts of 16 levels in Si, Ge, GaAs and InP by 19%, and the traceless dipoles of 6 defects in Si and diamond by 26%, with every clear sign right. Most of those levels' shifts are largely the band's own. No other host was checked, and so no oxide or nitride.", "definitions": "Strain and stress are positive in tension. The conventional cell's a lies along x and its b in the plane of x and y, and tensors are listed as xx, yy, zz, yz, xz and xy. The elastic dipole is minus the formation energy's slope in the strain, with the atoms' chemical potentials fixed. The relaxation volume is that energy's slope in the pressure, where 1 Å³ is 6.24 meV/GPa. It's the crystal's change of volume at a fixed number of sites. An atom's listed neighbours are only its nearest, and may leave out bonds that are over about a tenth longer. A charged defect's values depend on where its electrons go, and have the Fermi level tied to the valence band's top unless they name the conduction band. Where a strain splits either edge, dipoles and slopes take its mean, while the series takes the highest valence state and the lowest conduction one. Under biaxial strain the crystal is a film on the named plane with a free face, and under uniaxial stress a bar along the named direction with free sides, both by linear elasticity. The values hold only for the printed form and its copies under the host's symmetry. Any form on an unlike site or along an unlike bond (basal instead of along c, or the reverse) wasn't strained, though it can lie close in energy and have slopes of the other sign.", "notes": [], "host_crystal": {"space_group": "P6_3mc", "a_b_c_Å": {"HSE06": [3.249, 3.249, 5.221], "DD-r²SCAN": [3.226, 3.226, 5.176], "r²SCAN": [3.236, 3.236, 5.211]}, "volume_per_atom_Å3": {"HSE06": 11.94, "DD-r²SCAN": 11.66, "r²SCAN": 11.81}, "bulk_modulus_GPa": {"HSE06": 145, "DD-r²SCAN": 158, "r²SCAN": 150}, "elastic_constants_in_HSE06_GPa": {"C11": 213, "C12": 121, "C13": 105, "C33": 219, "C44": 43, "C66": 46}, "band_gap_eV": {"HSE06": 2.52, "DD-r²SCAN": 3.41, "r²SCAN": 1.26}, "gap_under_pressure_meV_per_GPa": {"HSE06": 16.1, "DD-r²SCAN": 15.4, "r²SCAN": 10.3}, "dipole_to_add_per_unit_charge_for_the_conduction_band_in_HSE06_eV": [1.6, 1.6, 3.6, 0.0, 0.0, 0.0]}, "states": [{"charge": 1, "net_spin_μB": 0, "structure_in_HSE06": {"point_group_within_0.1_Å": "3m", "in_words": "One Li lies between the sites, with 3 O at 1.91 Å and 6 Zn at 2.42 to 2.46 Å.", "nearest_atoms_Å": ["Li 0.00 0.00 0.00", "O 1.54 -0.89 0.69", "O 0.00 1.78 0.69", "O -1.54 -0.89 0.69", "Zn 1.73 -1.00 -1.36", "Zn 0.00 2.00 -1.36", "Zn -1.73 -1.00 -1.36", "Zn 1.72 0.99 1.45", "Zn 0.00 -1.98 1.44", "Zn -1.72 0.99 1.45"]}, "Bader_charges_and_volumes_in_HSE06": "Li +0.87 e and 2.7 Å³; the perfect host's O -1.31 e and 13.4 Å³; the perfect host's Zn +1.31 e and 10.4 Å³", "elastic_dipole_eV": {"HSE06": [5.8, 5.8, 4.9, 0.0, 0.0, 0.0], "DD-r²SCAN": [6.1, 6.1, 4.8, 0.0, 0.0, 0.0], "r²SCAN": [6.3, 6.3, 5.2, 0.0, 0.0, 0.0]}, "relaxation_volume_Å3": {"HSE06": 6.1, "DD-r²SCAN": 5.7, "r²SCAN": 6.4}, "relaxation_volume_with_the_Fermi_level_at_the_conduction_band_Å3": {"HSE06": 8.7, "DD-r²SCAN": 8.2, "r²SCAN": 8.0}, "slopes_of_the_formation_energy": {"meV_per_%_of_biaxial_strain": {"(0 0 1)": {"HSE06": -70, "DD-r²SCAN": -71, "r²SCAN": -74}}, "meV_per_%_of_strain_under_uniaxial_stress": {"[1 0 0]": {"HSE06": -20, "DD-r²SCAN": -20, "r²SCAN": -19}}}}], "agreement_of_the_methods": "Each of the defect's volumes and slopes has 3 methods. Of the 4 that aren't close to zero, they agree on every sign, and their range is a median 6% of the largest size.", "series_in_HSE06": {"hydrostatic_pressure": {"volume_change_%": [-1.5, 0.0, 1.5], "pressure_GPa": [2.25, 0.0, -2.1], "band_gap_eV": [2.559, 2.524, 2.489], "charge_+1": {"change_in_formation_energy_meV": [82, 0, -81], "the_same_at_the_conduction_band_meV": [117, 0, -116], "mean_distance_from_Li_to_its_3_nearest_O_Å": [1.91, 1.91, 1.911]}}, "biaxial_strain_on_(0 0 1)": {"strain_%": [-2.0, -1.0, 0.0, 1.0, 2.0], "stress_GPa": [-4.88, -2.39, 0.0, 2.27, 4.43], "volume_change_per_unit_strain": 1.04, "band_gap_eV": [2.508, 2.519, 2.524, 2.523, 2.516], "rise_of_the_valence_top_beyond_its_mean_slope_meV": [2, 1, 0, 1, 3], "charge_+1": {"change_in_formation_energy_meV": [144, 71, 0, -70, -138], "the_same_at_the_conduction_band_meV": [128, 66, 0, -71, -146], "mean_distance_from_Li_to_its_3_nearest_O_Å": [1.876, 1.893, 1.91, 1.927, 1.943]}}, "uniaxial_stress_along_[1 0 0]": {"strain_%": [-1.0, 0.0, 1.0], "stress_GPa": [-1.33, 0.0, 1.3], "volume_change_per_unit_strain": 0.29, "band_gap_eV": [2.506, 2.524, 2.507], "rise_of_the_valence_top_beyond_its_mean_slope_meV": [17, 0, 16], "charge_+1": {"change_in_formation_energy_meV": [37, 0, -4], "the_same_at_the_conduction_band_meV": [19, 0, -21], "mean_distance_from_Li_to_its_3_nearest_O_Å": [1.906, 1.91, 1.914]}}}, "run_times": ["HSE06 relaxation and search for lower states of the perfect supercell, in the DFT code (140 atoms): 24 s on one H200.", "HSE06 relaxation and search for lower states, in the DFT code (141 atoms): 24 s on one H200.", "HSE06 relaxations and searches for lower states under strain of the perfect supercell, in the DFT code (140 atoms): 40 s on one H100.", "HSE06 relaxations and searches for lower states under strain of the perfect supercell, in the DFT code, 2 runs (140 atoms): 40 to 72 s each on one H200.", "HSE06 relaxations and searches for lower states under strain, in the DFT code (141 atoms): 134 s on one H200.", "DD-r²SCAN relaxation and search for lower states of the perfect supercell, in the DFT code (140 atoms): 31 s on one H200.", "DD-r²SCAN relaxation and search for lower states, in the DFT code (141 atoms): 35 s on one H200.", "r²SCAN relaxation and search for lower states of the perfect supercell, in the DFT code (140 atoms): 112 s on 8 vCPUs (AMD EPYC).", "r²SCAN relaxation and search for lower states, in the DFT code (141 atoms): 120 s on 8 vCPUs (AMD EPYC)."]}